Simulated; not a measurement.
{"series": "Adsorption of Cl2 on rutile TiO₂(110)", "what_changes": "how the surface is ended", "about": "These values are gathered from the members' own records, and the series may have further members that aren't given here. A pair of members is compared in the methods that have both. The methods disagree on it if two put it in opposite orders, each by more than any stated margin, and it's otherwise too close to tell if one is within that margin. Signs are counted likewise. A percentage is null where the mean size is within the margin. Agreement between methods doesn't show that they're right.", "quantities": [{"quantity": "adsorption energy, in eV", "methods_and_checks": ["Plane-wave PAW DFT, with one adsorbate in a periodic slab's cell. A learned potential proposed the poses, r²SCAN+rVV10 relaxed the best, and the other functionals took its lowest structure, which they relaxed again on metals and left as it was elsewhere, so another form may be lower in them. Each value is for the lowest structure found in which the adsorbate stays whole, counted from the clean slab and the free adsorbate, and is negative for binding. A member that reacted in every start, or in effect in its lowest structure, is missing. Reactions weren't searched for and no barrier was calculated, so a member with no remark on a lower product may be only metastable too. Members can also differ in their cell, as each one's coverage shows, and unlike surfaces in their slab's thickness and in how fully they're ended."], "members": [{"member": "bare rutile TiO₂(110)", "note": "0.9 per nm²; Cl bonded to the surface's Ti at 2.97 Å; its class is unchecked against measurements", "r²SCAN+rVV10": -0.58, "rev-vdW-DF2": -0.46, "RPBE-D3": -0.36, "HSE06-D3": -0.61, "ωB97M-V": -0.59}, {"member": "chlorinated rutile TiO₂(110), with 2.6 terminal Cl and 2.6 bridging Cl per nm²", "note": "0.9 per nm²; Cl bonded to the surface's Ti at 2.81 Å; its class is unchecked against measurements", "r²SCAN+rVV10": -0.86, "rev-vdW-DF2": -0.74, "RPBE-D3": -0.48, "HSE06-D3": -0.79, "ωB97M-V": -0.71}, {"member": "fluorinated rutile TiO₂(110), with 5.2 terminal F and 5.2 bridging F per nm²", "note": "0.9 per nm²; no bond to the surface; counted from a metastable form of the clean slab; its class is unchecked against measurements", "r²SCAN+rVV10": -0.27, "rev-vdW-DF2": -0.21, "RPBE-D3": -0.22, "HSE06-D3": -0.31, "ωB97M-V": -0.27}], "agreement": {"margin": 0.05, "all methods": {"on_each_member's_sign": {"agree": 3, "disagree": 0}, "on_each_pair's_order": {"agree": 3, "disagree": 0}}, "rev-vdW-DF2 against r²SCAN+rVV10": {"on_each_member's_sign": {"agree": 3, "disagree": 0}, "on_each_pair's_order": {"agree": 3, "disagree": 0}, "mean_difference": 0.1, "mean_absolute_difference_as_percent_of_the_mean_size": 17.5, "mean_absolute_difference_in_changes_between_members_as_percent_of_their_mean_size": 10.2}, "RPBE-D3 against r²SCAN+rVV10": {"on_each_member's_sign": {"agree": 3, "disagree": 0}, "on_each_pair's_order": {"agree": 3, "disagree": 0}, "mean_difference": 0.217, "mean_absolute_difference_as_percent_of_the_mean_size": 38.0, "mean_absolute_difference_in_changes_between_members_as_percent_of_their_mean_size": 55.9}, "HSE06-D3 against r²SCAN+rVV10": {"on_each_member's_sign": {"agree": 3, "disagree": 0}, "on_each_pair's_order": {"agree": 3, "disagree": 0}, "mean_difference": 0.0, "mean_absolute_difference_as_percent_of_the_mean_size": 8.2, "mean_absolute_difference_in_changes_between_members_as_percent_of_their_mean_size": 18.6}, "ωB97M-V against r²SCAN+rVV10": {"on_each_member's_sign": {"agree": 3, "disagree": 0}, "on_each_pair's_order": {"agree": 3, "disagree": 0}, "mean_difference": 0.0467, "mean_absolute_difference_as_percent_of_the_mean_size": 9.4, "mean_absolute_difference_in_changes_between_members_as_percent_of_their_mean_size": 27.1}}}]}